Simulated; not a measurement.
{"material": "Cmcm LaRh(001) on Pnma GdGaO₃(001)", "family": "metals on semiconductors and insulators", "design": {"substrate": "GdGaO3", "film": "LaRh", "fit": 1}, "method": "One abrupt interface between two stoichiometric slabs in vacuum, at 0 K, with the film strained to the substrate. Each crystal was relaxed beforehand in r²SCAN+rVV10 in VASP. The learned potential PET-MAD ranked its faces and endings, and with D3 chose the arrangement, and but for a ferromagnet set the film's thinning and inner displacements and each slab's far face, which DFT holds as they are. r²SCAN+rVV10 in our DFT code (PAW, 480 eV, dipole correction) relaxed up to 6 Å on each side of the interface, and the same atoms of each slab alone, for up to three pairs of endings. The values are those of the pair with the highest work of separation less what its two cuts cost in the potential. Band edges are those of the unstrained bulk crystals in HSE06, plus any spin–orbit shift from r²SCAN in VASP, lined up by the atoms' potentials in each slab's middle, and followed to the interface along any field there.", "check_against_measurements": {"summary": "The barriers were compared with published measurements on 249 pairs, whatever face was measured and with a pair's two barriers related by its measured gap, and were 0.45 eV off for electrons and 0.53 for holes (root mean square), with the largest misses on wide gaps. Their differences between two substrates under one metal beat predicting none, though for electrons only narrowly without the gaps of over 5 eV, but those between two metals on one substrate didn't: they were 0.44 eV off against 0.38, though 70% of those measured at 0.2 eV or more had the right sign. The works were compared with those of 62 pairs, mostly from liquid drops on ceramics or glass and then raised by 28% (the median by which the solid metals' calculated surface energies exceed their liquids' measured surface tensions), and were 0.76 J/m² too high on average, most of all on nitrides, SiC and diamond, and their differences were worse than predicting none (1.04 against 0.54 J/m²). The dipole is unchecked. Where two metals' barriers were calculated to differ by 0.65 eV or more, the measured difference was typically a third of that, so a ranking of metals is the calculation's, and may not hold in real contacts. The 25 electron barriers that were calculated at 0.6 eV or less, with 1.5 eV or more for holes, were 0.5 eV too low on average. About a fifth of the library was added after this comparison: most of its magnets, ordered alloys and semimetals, every crystal of over 24 atoms, and those with Pr, Nd or a noble gas. Eleven electron barriers with those metals, seven of them Cr's, were then 0.77 eV off, or 0.43 without Cr on BN, which was 2.2 eV too low. Three more were stopped unfinished.", "properties": {"electron barrier": {"bar": "missed, with an error in a change of substrate of 0.63 eV, against a bar of 0.40 and 1.31 for predicting no change", "least_change_taken_as_resolved": "0.65 eV"}, "hole barrier": {"bar": "missed, with an error in a change of substrate of 0.80 eV, against a bar of 0.40 and 1.71 for predicting no change", "least_change_taken_as_resolved": "0.8 eV"}}, "failed": {"a barrier's change between two metals on one substrate": "an error of 0.44 eV, against a bar of 0.40 and 0.38 for predicting no change", "work of separation": "an error in a change of 1.04 J/m², against a bar of 0.45 and 0.54 for predicting no change"}}, "warnings": ["The 4f electrons of Gd are held in the core, as for a trivalent atom.", "Nothing tests whether the two crystals would react, or whether this interface could be grown. Other faces, endings or oxygen contents can give very different values."], "caution": "Some of these results are doubtful; see the notes after them.", "substrate": {"formula": "GdGaO3", "space_group": "Pnma", "lattice_lengths_A": [5.528, 7.578, 5.285], "face": "(001)", "cells_in_the_ending": 1, "outer_planes_before_relaxing": "O₂, O at 0.5 Å, Gd₂Ga₂ at 1.0 Å, O at 1.6 Å", "hse06_gap_eV": 5.82, "spin_orbit_coupling_included": true, "bare_ionisation_energy_eV": 7.56, "bare_electron_affinity_eV": 1.74}, "film": {"formula": "LaRh", "space_group": "Cmcm", "lattice_lengths_A": [3.966, 11.513, 4.098], "face": "(001)", "cells_in_the_ending": 1, "outer_planes_before_relaxing": "LaRh, LaRh at 2.0 Å", "bare_work_function_eV": 3.25}, "fit": "4 cells of LaRh(001) on 2 of GdGaO₃(001), with [100] along [010], in 83.8 Å² and 188 atoms; the film is strained by −4.0% and −4.5% in the plane and +7.5% along its normal", "values": {"electron_barrier_eV": 2.18, "hole_barrier_eV": 3.64, "work_of_separation_J_per_m2": 2.1, "shortest_distance_across_A": 2.2, "interface_dipole_eV": -0.67}, "standard_errors": {}, "definitions": {"electron_barrier_eV": "The substrate's conduction edge less the Fermi level.", "hole_barrier_eV": "The Fermi level less the substrate's valence edge.", "work_of_separation_J_per_m2": "The energy to part the interface into two relaxed slabs, with the film still strained.", "shortest_distance_across_A": "The shortest distance between an atom of the substrate and one of the film.", "interface_dipole_eV": "How far joining raises the film's levels against the substrate's, from where a common vacuum level puts them."}, "search": ["the learned potential PET-MAD, with D3's dispersion, relaxed 32 placings, and has a work of separation of 2.17 J/m² for this one", "GdGaO₃ ends, before relaxing and in one cell of its face, in O₂, O at 0.5 Å, Gd₂Ga₂ at 1.0 Å, O at 1.6 Å", "LaRh ends, before relaxing and in one cell of its face, in LaRh, LaRh at 2.0 Å", "the potential has no spin, and was given Y in place of Gd"], "other_endings": [], "bonding": "shortest distance across 2.20 Å (Rh–O, the film's atom first); contacts within 1.17 times their covalent radii and 0.7 Å of both atoms' shortest: Rh–O 2.4 per nm² at 2.20 Å, La–O 9.5 per nm² at 2.26–2.54 Å, Rh–Ga 4.8 per nm² at 2.43–2.50 Å", "structure": {"cell_A": [[0.0, 7.578, 0.0], [-11.057, 0.0, 0.0], [0.0, 0.0, 44.8]], "symbols": "O O O Gd Ga Ga Gd O O O O O O Gd Ga Ga Gd O O O O O O Gd Ga Ga Gd O O O O O O Gd Ga Ga Gd O O O O O O Gd Ga Ga Gd O O O O O O Gd Ga Ga Gd O O O O O O Gd Ga Ga Gd O O O O O O Gd Ga Ga Gd O O O O O O Gd Ga Ga Gd O O O O O O Gd Ga Ga Gd O O O O O O Gd Ga Ga Gd O O O O O O Gd Ga Ga Gd O O O O O O Gd Ga Ga Gd O O O O O O Gd Ga Ga Gd O O O La Rh La Rh La Rh La Rh La Rh La Rh La Rh La Rh La Rh La Rh La Rh La Rh La Rh La Rh La Rh La Rh La Rh La Rh La Rh La Rh La Rh La Rh La Rh La Rh", "substrate_atoms": 140, "positions_from_the_learned_potential_A": [[-3.7, 3.61, 7.25], [-3.7, 0.18, 7.25], [-5.41, 5.68, 7.67], [-2.6, 1.9, 8.02], [-5.36, 7.55, 8.15], [-5.36, 3.82, 8.15], [-3.1, 5.69, 8.06], [-0.31, 1.9, 8.34], [-1.63, 4.18, 9.1], [-1.62, 7.19, 9.1], [-4.45, 4.14, 9.81], [-4.45, 7.22, 9.81], [-2.99, 1.89, 10.16], [-0.37, 5.68, 10.59], [-2.75, 7.57, 10.71], [-2.75, 3.8, 10.71], [-5.18, 1.89, 10.82], [-2.55, 5.68, 11.27], [-1.12, 3.35, 11.77], [-1.12, 0.44, 11.77], [-3.87, 3.4, 12.3], [-3.87, 0.39, 12.3], [-5.36, 5.68, 12.82], [-2.42, 1.89, 13.26], [-5.53, 0.0, 13.35], [-5.53, 3.79, 13.35], [-3.11, 5.68, 13.44], [-0.17, 1.89, 13.88], [-1.66, 4.18, 14.4], [-1.66, 7.19, 14.4], [-4.42, 4.18, 14.94], [-4.42, 7.19, 14.94], [-2.93, 1.89, 15.46], [-0.35, 5.68, 15.9], [-2.76, 0.0, 15.99], [-2.76, 3.79, 15.99], [-5.18, 1.89, 16.08], [-2.6, 5.68, 16.52], [-1.11, 3.4, 17.04], [-1.11, 0.39, 17.04], [-3.87, 3.4, 17.59], [-3.87, 0.39, 17.59], [-5.36, 5.68, 18.11], [-2.42, 1.89, 18.55], [-5.53, 0.0, 18.63], [-5.53, 3.79, 18.63], [-3.11, 5.68, 18.72], [-0.17, 1.89, 19.16], [-1.68, 4.18, 19.65], [-1.7, 7.16, 19.62], [-4.43, 4.13, 20.33], [-4.44, 7.08, 20.22], [-2.99, 1.89, 20.73], [-0.34, 5.79, 21.28], [-2.83, 7.52, 21.19], [-2.68, 3.74, 21.22], [-5.16, 2.0, 21.38], [-2.58, 5.59, 21.84], [-1.12, 3.29, 22.28], [-1.15, 0.31, 22.12], [-3.69, 3.21, 23.25], [-3.98, 0.4, 22.77], [-5.26, 5.7, 23.43], [-2.22, 1.46, 23.61], [-5.61, 7.5, 23.77], [-4.37, 2.81, 25.04], [-3.17, 5.43, 23.96], [-0.28, 2.09, 24.57], [-1.36, 4.46, 25.12], [-2.5, 7.29, 25.09], [-9.22, 3.61, 7.25], [-9.23, 0.18, 7.25], [-10.94, 5.68, 7.67], [-8.13, 1.9, 8.02], [-10.89, 7.55, 8.15], [-10.89, 3.82, 8.15], [-8.63, 5.69, 8.06], [-5.84, 1.9, 8.34], [-7.15, 4.18, 9.1], [-7.15, 7.19, 9.1], [-9.98, 4.14, 9.81], [-9.98, 7.22, 9.81], [-8.52, 1.89, 10.16], [-5.9, 5.68, 10.59], [-8.28, 7.57, 10.71], [-8.28, 3.8, 10.71], [-10.71, 1.89, 10.82], [-8.08, 5.68, 11.27], [-6.65, 3.35, 11.77], [-6.65, 0.44, 11.77], [-9.4, 3.4, 12.3], [-9.4, 0.39, 12.3], [-10.89, 5.68, 12.82], [-7.94, 1.89, 13.26], [0.0, 0.0, 13.35], [0.0, 3.79, 13.35], [-8.64, 5.68, 13.44], [-5.69, 1.89, 13.88], [-7.19, 4.18, 14.4], [-7.19, 7.19, 14.4], [-9.95, 4.18, 14.94], [-9.95, 7.19, 14.94], [-8.46, 1.89, 15.46], [-5.88, 5.68, 15.9], [-8.29, 0.0, 15.99], [-8.29, 3.79, 15.99], [-10.71, 1.89, 16.08], [-8.13, 5.68, 16.52], [-6.63, 3.4, 17.04], [-6.63, 0.39, 17.04], [-9.4, 3.4, 17.59], [-9.4, 0.39, 17.59], [-10.89, 5.68, 18.11], [-7.94, 1.89, 18.55], [0.0, 0.0, 18.63], [0.0, 3.79, 18.63], [-8.64, 5.68, 18.72], [-5.69, 1.89, 19.16], [-7.23, 4.2, 19.62], [-7.2, 7.18, 19.65], [-9.97, 4.29, 20.22], [-9.96, 7.24, 20.34], [-8.52, 1.89, 20.73], [-5.87, 5.58, 21.28], [-8.21, 0.05, 21.22], [-8.36, 3.85, 21.19], [-10.69, 1.79, 21.37], [-8.11, 5.78, 21.84], [-6.68, 3.49, 22.12], [-6.65, 0.5, 22.27], [-9.52, 3.38, 22.76], [-9.22, 0.58, 23.27], [-10.79, 5.67, 23.43], [-7.75, 2.33, 23.61], [-9.9, 1.0, 25.06], [-0.09, 3.87, 23.77], [-8.7, 5.96, 23.96], [-5.81, 1.71, 24.56], [-8.03, 4.09, 25.08], [-6.89, 6.92, 25.13], [-9.43, 4.73, 37.55], [-1.78, 4.63, 37.41], [-1.1, 6.6, 35.39], [-9.24, 6.64, 35.4], [-9.68, 4.76, 33.24], [-1.65, 4.73, 33.22], [-1.13, 6.6, 31.11], [-9.17, 6.57, 31.1], [-9.58, 4.78, 28.85], [-1.64, 4.81, 28.88], [-0.97, 6.41, 26.51], [-9.23, 7.18, 26.93], [-3.91, 2.83, 37.55], [-7.31, 2.73, 37.41], [-6.63, 4.7, 35.39], [-3.71, 4.75, 35.4], [-4.16, 2.87, 33.24], [-7.18, 2.84, 33.22], [-6.66, 4.79, 31.12], [-3.64, 4.84, 31.11], [-4.2, 2.82, 29.12], [-7.18, 3.07, 29.03], [-6.5, 4.97, 26.51], [-3.72, 4.17, 26.93], [-9.43, 0.94, 37.55], [-1.78, 0.84, 37.41], [-1.1, 2.81, 35.39], [-9.24, 2.85, 35.4], [-9.68, 0.97, 33.24], [-1.65, 0.95, 33.22], [-1.18, 2.85, 31.05], [-9.23, 2.94, 31.09], [-9.73, 0.99, 29.1], [-1.64, 0.74, 29.02], [-1.08, 2.76, 26.84], [-8.67, 2.57, 26.57], [-3.91, 6.62, 37.55], [-7.31, 6.52, 37.41], [-6.63, 0.92, 35.39], [-3.71, 0.96, 35.4], [-4.16, 6.66, 33.24], [-7.18, 6.63, 33.22], [-6.71, 0.96, 31.05], [-3.69, 0.89, 31.09], [-4.05, 6.6, 28.86], [-7.14, 6.58, 28.88], [-6.59, 1.04, 26.84], [-3.16, 1.23, 26.54]], "relaxed_positions_A": [[-3.7, 3.61, 7.25], [-3.7, 0.18, 7.25], [-5.41, 5.68, 7.67], [-2.6, 1.9, 8.02], [-5.36, 7.55, 8.15], [-5.36, 3.82, 8.15], [-3.1, 5.69, 8.06], [-0.31, 1.9, 8.34], [-1.63, 4.18, 9.1], [-1.62, 7.19, 9.1], [-4.45, 4.14, 9.81], [-4.45, 7.22, 9.81], [-2.99, 1.89, 10.16], [-0.37, 5.68, 10.59], [-2.75, 7.57, 10.71], [-2.75, 3.8, 10.71], [-5.18, 1.89, 10.82], [-2.55, 5.68, 11.27], [-1.12, 3.35, 11.77], [-1.12, 0.44, 11.77], [-3.87, 3.4, 12.3], [-3.87, 0.39, 12.3], [-5.36, 5.68, 12.82], [-2.42, 1.89, 13.26], [-5.53, 0.0, 13.35], [-5.53, 3.79, 13.35], [-3.11, 5.68, 13.44], [-0.17, 1.89, 13.88], [-1.66, 4.18, 14.4], [-1.66, 7.19, 14.4], [-4.42, 4.18, 14.94], [-4.42, 7.19, 14.94], [-2.93, 1.89, 15.46], [-0.35, 5.68, 15.9], [-2.76, 0.0, 15.99], [-2.76, 3.79, 15.99], [-5.18, 1.89, 16.08], [-2.6, 5.68, 16.52], [-1.11, 3.4, 17.04], [-1.11, 0.39, 17.04], [-3.87, 3.4, 17.59], [-3.87, 0.39, 17.59], [-5.36, 5.68, 18.11], [-2.42, 1.89, 18.55], [-5.53, 0.0, 18.63], [-5.53, 3.79, 18.63], [-3.11, 5.68, 18.72], [-0.17, 1.89, 19.16], [-1.66, 4.16, 19.66], [-1.68, 7.18, 19.62], [-4.43, 4.13, 20.3], [-4.42, 7.13, 20.2], [-2.95, 1.89, 20.78], [-0.32, 5.76, 21.31], [-2.81, 7.52, 21.19], [-2.7, 3.75, 21.24], [-5.16, 1.97, 21.4], [-2.62, 5.61, 21.78], [-1.12, 3.36, 22.29], [-1.15, 0.28, 22.15], [-3.74, 3.25, 23.18], [-3.97, 0.31, 22.8], [-5.31, 5.68, 23.54], [-2.24, 1.52, 23.62], [-5.63, 7.49, 23.82], [-4.39, 2.87, 25.03], [-3.14, 5.52, 23.95], [-0.25, 2.1, 24.55], [-1.42, 4.41, 25.16], [-2.43, 7.35, 25.12], [-9.22, 3.61, 7.25], [-9.23, 0.18, 7.25], [-10.94, 5.68, 7.67], [-8.13, 1.9, 8.02], [-10.89, 7.55, 8.15], [-10.89, 3.82, 8.15], [-8.63, 5.69, 8.06], [-5.84, 1.9, 8.34], [-7.15, 4.18, 9.1], [-7.15, 7.19, 9.1], [-9.98, 4.14, 9.81], [-9.98, 7.22, 9.81], [-8.52, 1.89, 10.16], [-5.9, 5.68, 10.59], [-8.28, 7.57, 10.71], [-8.28, 3.8, 10.71], [-10.71, 1.89, 10.82], [-8.08, 5.68, 11.27], [-6.65, 3.35, 11.77], [-6.65, 0.44, 11.77], [-9.4, 3.4, 12.3], [-9.4, 0.39, 12.3], [-10.89, 5.68, 12.82], [-7.94, 1.89, 13.26], [0.0, 0.0, 13.35], [0.0, 3.79, 13.35], [-8.64, 5.68, 13.44], [-5.69, 1.89, 13.88], [-7.19, 4.18, 14.4], [-7.19, 7.19, 14.4], [-9.95, 4.18, 14.94], [-9.95, 7.19, 14.94], [-8.46, 1.89, 15.46], [-5.88, 5.68, 15.9], [-8.29, 0.0, 15.99], [-8.29, 3.79, 15.99], [-10.71, 1.89, 16.08], [-8.13, 5.68, 16.52], [-6.63, 3.4, 17.04], [-6.63, 0.39, 17.04], [-9.4, 3.4, 17.59], [-9.4, 0.39, 17.59], [-10.89, 5.68, 18.11], [-7.94, 1.89, 18.55], [0.0, 0.0, 18.63], [0.0, 3.79, 18.63], [-8.64, 5.68, 18.72], [-5.69, 1.89, 19.16], [-7.21, 4.18, 19.62], [-7.19, 7.21, 19.66], [-9.95, 4.24, 20.2], [-9.96, 7.24, 20.3], [-8.48, 1.9, 20.78], [-5.85, 5.61, 21.32], [-8.23, 0.04, 21.24], [-8.34, 3.85, 21.19], [-10.69, 1.82, 21.4], [-8.15, 5.76, 21.78], [-6.68, 3.51, 22.15], [-6.65, 0.43, 22.29], [-9.5, 3.48, 22.8], [-9.27, 0.55, 23.19], [-10.84, 5.69, 23.53], [-7.77, 2.27, 23.62], [-9.92, 0.93, 25.03], [-0.11, 3.88, 23.82], [-8.67, 5.85, 23.95], [-5.78, 1.7, 24.55], [-7.96, 4.02, 25.12], [-6.95, 6.97, 25.16], [-9.45, 4.72, 37.72], [-1.8, 4.62, 37.58], [-1.12, 6.59, 35.56], [-9.26, 6.63, 35.57], [-9.71, 4.75, 33.41], [-1.67, 4.73, 33.39], [-1.11, 6.6, 31.25], [-9.14, 6.56, 31.22], [-9.59, 4.75, 28.98], [-1.63, 4.78, 28.97], [-0.97, 6.39, 26.55], [-9.22, 7.18, 26.94], [-3.93, 2.82, 37.72], [-7.33, 2.72, 37.58], [-6.65, 4.69, 35.56], [-3.74, 4.74, 35.57], [-4.18, 2.86, 33.41], [-7.2, 2.83, 33.39], [-6.64, 4.76, 31.25], [-3.61, 4.83, 31.22], [-4.18, 2.88, 29.14], [-7.22, 3.06, 29.1], [-6.49, 4.99, 26.55], [-3.69, 4.2, 26.93], [-9.45, 0.93, 37.72], [-1.8, 0.83, 37.58], [-1.12, 2.8, 35.56], [-9.26, 2.84, 35.57], [-9.71, 0.96, 33.41], [-1.67, 0.94, 33.39], [-1.14, 2.84, 31.21], [-9.22, 2.92, 31.23], [-9.71, 0.93, 29.14], [-1.69, 0.74, 29.11], [-1.05, 2.73, 26.87], [-8.69, 2.5, 26.53], [-3.93, 6.61, 37.72], [-7.33, 6.51, 37.58], [-6.65, 0.91, 35.56], [-3.74, 0.95, 35.57], [-4.18, 6.65, 33.41], [-7.2, 6.62, 33.39], [-6.67, 0.95, 31.21], [-3.69, 0.89, 31.23], [-4.07, 6.63, 28.99], [-7.15, 6.6, 28.98], [-6.58, 1.07, 26.87], [-3.16, 1.3, 26.53]], "largest_force_eV_per_A": 0.01}, "notes_on_the_results": {"known_limit": "The crystals have begun to react or mix, which the values include, where atoms have lost at least half of their shortest bonds to their own crystal and are bonded to the other: 2 Ga of GdGaO₃ (from O to Rh) and 1 O of GdGaO₃ (from Ga to Rh). Against measurements of liquid metals on crystals with a gap, this method's works of separation did worse than predicting no change. They are those of ideal, clean faces, and can be many times the measured ones, above all on diamond, SiC and nitrides. Where our DFT code holds a lanthanide's 4f shell in the core, it uses pslibrary's PAW files with an added f projector. That projector was set by agreement with VASP, so a repeat in VASP isn't wholly independent.", "warnings": ["The interface has rearranged, moving an atom of Ga in GdGaO₃ by 1.8 Å. The work includes that, and another search could end elsewhere."]}, "run_times": ["structure search with the learned potential PET-MAD and D3 (188 atoms): 603 s on 16 vCPUs (AMD EPYC).", "r²SCAN+rVV10 potentials and edges of a bulk crystal in our DFT code (20 atoms): 6 s on 16 vCPUs (AMD EPYC).", "HSE06 band edges of a bulk crystal in our DFT code (20 atoms): 21 s on 60 vCPUs (AMD EPYC).", "r²SCAN+rVV10 relaxation of a slab in our DFT code, 3 runs (140 to 188 atoms): 274 to 5,080 s each on 16 vCPUs (AMD EPYC, Intel Xeon).", "r²SCAN+rVV10 single point of a slab in our DFT code (188 atoms): 1,319 s on 60 vCPUs (AMD EPYC).", "r²SCAN+rVV10 single point of a slab in our DFT code (140 atoms): 439 s on 16 vCPUs (AMD EPYC).", "r²SCAN+rVV10 relaxation of a slab in our DFT code (48 atoms): 60 s on 16 vCPUs (AMD EPYC).", "r²SCAN+rVV10 single point of a slab in our DFT code (48 atoms): 65 s on 16 vCPUs (AMD EPYC)."]}